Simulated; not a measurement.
{"series": "Ordered monolayers: R = octyl; bare Ti(0001); 4.49 molecules per nm²", "what_changes": "the head", "about": "These values are gathered from the members' own records, and the series may have further members that aren't given here. A pair of members is compared in the methods that have both. The methods disagree on it if two put it in opposite orders, each by more than any stated margin, and it's otherwise too close to tell if one is within that margin. Signs are counted likewise. A percentage is null where the mean size is within the margin. Agreement between methods doesn't show that they're right.", "quantities": [{"quantity": "the energy of the equation, per molecule, in eV", "methods_and_checks": ["Plane-wave PAW DFT in VASP 6.6.1, at 0 K with no vibrations. rev-vdW-DF2 relaxed the structures, and r²SCAN+rVV10, optB88-vdW and BEEF-vdW are single points on those. These calculations missed our marks against measured monolayers, as their changes of work function are off by 69 to 87%, mostly too negative, and their energies are unchecked. A second, harder search of 55 random layers found a packing over 0.1 eV lower for 3 of them, by up to 0.3 eV (16%). It moved their changes of work function, which depend strongly on the packing, by about 0.14 eV (12%) on average, and by up to 1.6 eV."], "members": [{"member": "R–COOH → RCOO* + ½ H₂", "note": "A carboxylate has bent over, and binds through its carbon too, with two single C–O bonds. Its dipole is unlike the upright form's. A run with spin in rev-vdW-DF2, on the relaxations' k-points, kept 2.1 μB a cell, which the values leave out.", "rev-vdW-DF2": -5.49, "r²SCAN+rVV10": -5.98, "optB88-vdW": -5.87, "BEEF-vdW": -4.79}, {"member": "R–NH₂ → RNH₂*", "note": "A run with spin in rev-vdW-DF2, on the relaxations' k-points, kept 2.3 μB a cell, which the values leave out.", "rev-vdW-DF2": -1.69, "r²SCAN+rVV10": -1.82, "optB88-vdW": -1.97, "BEEF-vdW": -1.38}, {"member": "R–PO(OH)₂ → RPO₃H* + ½ H₂", "note": "A run with spin in rev-vdW-DF2, on the relaxations' k-points, kept 1.8 μB a cell, which the values leave out.", "rev-vdW-DF2": -4.45, "r²SCAN+rVV10": -4.8, "optB88-vdW": -4.87, "BEEF-vdW": -3.84}, {"member": "R–SH → RS* + ½ H₂", "note": "A run with spin in rev-vdW-DF2, on the relaxations' k-points, kept 1.8 μB a cell, which the values leave out.", "rev-vdW-DF2": -3.32, "r²SCAN+rVV10": -3.58, "optB88-vdW": -3.59, "BEEF-vdW": -2.91}], "agreement": {"margin": 0.1, "all methods": {"on_each_member's_sign": {"agree": 4, "disagree": 0}, "on_each_pair's_order": {"agree": 6, "disagree": 0}}, "r²SCAN+rVV10 against rev-vdW-DF2": {"on_each_member's_sign": {"agree": 4, "disagree": 0}, "on_each_pair's_order": {"agree": 6, "disagree": 0}, "mean_difference": -0.308, "mean_absolute_difference_as_percent_of_the_mean_size": 8.2, "mean_absolute_difference_in_changes_between_members_as_percent_of_their_mean_size": 9.3}, "optB88-vdW against rev-vdW-DF2": {"on_each_member's_sign": {"agree": 4, "disagree": 0}, "on_each_pair's_order": {"agree": 6, "disagree": 0}, "mean_difference": -0.337, "mean_absolute_difference_as_percent_of_the_mean_size": 9.0, "mean_absolute_difference_in_changes_between_members_as_percent_of_their_mean_size": 4.4}, "BEEF-vdW against rev-vdW-DF2": {"on_each_member's_sign": {"agree": 4, "disagree": 0}, "on_each_pair's_order": {"agree": 6, "disagree": 0}, "mean_difference": 0.508, "mean_absolute_difference_as_percent_of_the_mean_size": 13.6, "mean_absolute_difference_in_changes_between_members_as_percent_of_their_mean_size": 10.9}}}, {"quantity": "the change of work function, in eV", "methods_and_checks": ["Plane-wave PAW DFT in VASP 6.6.1, at 0 K with no vibrations. rev-vdW-DF2 relaxed the structures, and r²SCAN+rVV10, optB88-vdW and BEEF-vdW are single points on those. These calculations missed our marks against measured monolayers, as their changes of work function are off by 69 to 87%, mostly too negative, and their energies are unchecked. A second, harder search of 55 random layers found a packing over 0.1 eV lower for 3 of them, by up to 0.3 eV (16%). It moved their changes of work function, which depend strongly on the packing, by about 0.14 eV (12%) on average, and by up to 1.6 eV."], "members": [{"member": "R–COOH → RCOO* + ½ H₂", "note": "A carboxylate has bent over, and binds through its carbon too, with two single C–O bonds. Its dipole is unlike the upright form's. A run with spin in rev-vdW-DF2, on the relaxations' k-points, kept 2.1 μB a cell, which the values leave out.", "rev-vdW-DF2": -1.45, "r²SCAN+rVV10": -1.7, "optB88-vdW": -1.38, "BEEF-vdW": -1.31}, {"member": "R–NH₂ → RNH₂*", "note": "A run with spin in rev-vdW-DF2, on the relaxations' k-points, kept 2.3 μB a cell, which the values leave out.", "rev-vdW-DF2": -2.71, "r²SCAN+rVV10": -2.95, "optB88-vdW": -2.72, "BEEF-vdW": -2.67}, {"member": "R–PO(OH)₂ → RPO₃H* + ½ H₂", "note": "A run with spin in rev-vdW-DF2, on the relaxations' k-points, kept 1.8 μB a cell, which the values leave out.", "rev-vdW-DF2": -2.15, "r²SCAN+rVV10": -2.4, "optB88-vdW": -2.13, "BEEF-vdW": -2.05}, {"member": "R–SH → RS* + ½ H₂", "note": "A run with spin in rev-vdW-DF2, on the relaxations' k-points, kept 1.8 μB a cell, which the values leave out.", "rev-vdW-DF2": -1.94, "r²SCAN+rVV10": -2.19, "optB88-vdW": -1.92, "BEEF-vdW": -1.82}], "agreement": {"margin": 0.3, "all methods": {"on_each_member's_sign": {"agree": 4, "disagree": 0}, "on_each_pair's_order": {"agree": 5, "disagree": 0, "too_close_to_tell": 1}}, "r²SCAN+rVV10 against rev-vdW-DF2": {"on_each_member's_sign": {"agree": 4, "disagree": 0}, "on_each_pair's_order": {"agree": 5, "disagree": 0, "too_close_to_tell": 1}, "mean_difference": -0.248, "mean_absolute_difference_as_percent_of_the_mean_size": 12.0, "mean_absolute_difference_in_changes_between_members_as_percent_of_their_mean_size": 0.8}, "optB88-vdW against rev-vdW-DF2": {"on_each_member's_sign": {"agree": 4, "disagree": 0}, "on_each_pair's_order": {"agree": 5, "disagree": 0, "too_close_to_tell": 1}, "mean_difference": 0.025, "mean_absolute_difference_as_percent_of_the_mean_size": 1.5, "mean_absolute_difference_in_changes_between_members_as_percent_of_their_mean_size": 6.0}, "BEEF-vdW against rev-vdW-DF2": {"on_each_member's_sign": {"agree": 4, "disagree": 0}, "on_each_pair's_order": {"agree": 5, "disagree": 0, "too_close_to_tell": 1}, "mean_difference": 0.1, "mean_absolute_difference_as_percent_of_the_mean_size": 4.8, "mean_absolute_difference_in_changes_between_members_as_percent_of_their_mean_size": 8.0}}}]}